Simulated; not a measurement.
{"material": "Fm-3m CoSi₂(110) on Pbcn BiVO₄(010)", "family": "metals on semiconductors and insulators", "design": {"substrate": "BiVO4 Pbcn", "film": "CoSi2", "fit": 1}, "method": "One abrupt interface between two stoichiometric slabs in vacuum, at 0 K, with the film strained to the substrate. Indices are on the axes of each space group's standard setting. Each crystal was relaxed beforehand in r²SCAN+rVV10 in VASP. The learned potential PET-MAD ranked its faces and endings, and with D3 chose the arrangement, and but for magnetic metals and some other magnets set the film's thinning and inner displacements and each slab's far face, which DFT holds as they are. r²SCAN+rVV10 in our DFT code (PAW, 480 eV, dipole correction) relaxed up to 6 Å on each side of the interface, and the same atoms of each slab alone, for up to three pairs of endings. The values are those of the pair with the highest work of separation less the cost of its two cuts, which is the potential's less what the bare slabs gain in DFT. Band edges are those of the unstrained bulk crystals in HSE06, plus any spin–orbit shift, lined up by the atoms' potentials in each slab's middle, and followed to the interface along any field there. The spin–orbit shifts of BiVO₄ are HSE06's own, on that build. They're how far the whole zone's edges move, against the mean potential, when the coupling is turned on.", "check_against_measurements": {"summary": "The barriers were compared with published measurements on 249 pairs, whatever face was measured and with a pair's two barriers related by its measured gap, and were 0.45 eV off for electrons and 0.53 for holes (root mean square), with the largest misses on wide gaps. Their differences between two substrates under one metal beat predicting none, though for electrons only narrowly without the gaps of over 5 eV, but those between two metals on one substrate didn't: they were 0.44 eV off against 0.38, though 70% of those measured at 0.2 eV or more had the right sign. The works were compared with those of 62 pairs, mostly from liquid drops on ceramics or glass and then raised by 28% (the median by which the solid metals' calculated surface energies exceed their liquids' measured surface tensions), and were 0.76 J/m² too high on average, most of all on nitrides, SiC and diamond, and their differences were worse than predicting none (1.04 against 0.54 J/m²). The dipole is unchecked. Where two metals' barriers were calculated to differ by 0.65 eV or more, the measured difference was typically a third of that, so a ranking of metals is the calculation's, and may not hold in real contacts. The 25 electron barriers that were calculated at 0.6 eV or less, with 1.5 eV or more for holes, were 0.5 eV too low on average. About a fifth of the library was added after this comparison: most of its magnets, ordered alloys and semimetals, every crystal of over 24 atoms, and those with Pr, Nd or a noble gas. Eleven electron barriers with those metals, seven of them Cr's, were then 0.77 eV off, or 0.43 without Cr on BN, which was 2.2 eV too low. Three more were stopped unfinished.", "properties": {"electron barrier": {"bar": "missed, with an error in a change of substrate of 0.63 eV, against a bar of 0.40 and 1.31 for predicting no change", "least_change_taken_as_resolved": "0.65 eV"}, "hole barrier": {"bar": "missed, with an error in a change of substrate of 0.80 eV, against a bar of 0.40 and 1.71 for predicting no change", "least_change_taken_as_resolved": "0.8 eV"}}, "failed": {"a barrier's change between two metals on one substrate": "an error of 0.44 eV, against a bar of 0.40 and 0.38 for predicting no change", "work of separation": "an error in a change of 1.04 J/m², against a bar of 0.45 and 0.54 for predicting no change"}}, "known_limit": "Against measurements of liquid metals on crystals with a gap, this method's works of separation did worse than predicting no change. They are those of ideal, clean faces, and can be many times the measured ones, above all on diamond, SiC and nitrides.", "warnings": ["Nothing tests how far the two crystals would react in time, or whether this interface could be grown. Other faces, endings or oxygen contents can give very different values."], "caution": "Some of these results are doubtful; see the notes after them.", "substrate": {"formula": "BiVO4", "space_group": "Pbcn", "lattice_lengths_A": [5.014, 11.925, 5.257], "face": "(010)", "cells_in_the_ending": 1, "outer_planes_before_relaxing": "O₂, BiV at 1.0 Å, O₂ at 1.9 Å, O₂ at 2.7 Å", "on_the_relaxed_bare_face": "each element's outermost atom lies at a depth of 0.0 Å for O, 1.0 Å for V and 1.0 Å for Bi", "hse06_gap_eV": 3.38, "r2scan_rvv10_gap_without_spin_orbit_coupling_eV": 2.7, "spin_orbit_coupling_included": true, "bare_ionisation_energy_eV": 8.1, "bare_electron_affinity_eV": 4.71}, "film": {"formula": "CoSi2", "space_group": "Fm-3m", "lattice_lengths_A": [5.308, 5.308, 5.308], "face": "(110)", "cells_in_the_ending": 1, "outer_planes_before_relaxing": "CoSi₂, CoSi₂ at 1.9 Å", "on_the_relaxed_bare_face": "each element's outermost atom lies at a depth of 0.0 Å for Co and 0.1 Å for Si", "note": "The lattice lengths are the unstrained crystal's, and the bare levels the strained film's.", "bare_work_function_eV": 5.04}, "fit": "4 cells of CoSi₂(110) on 3 of BiVO₄(010), with [001] along [001], in 79.1 Å² and 228 atoms; the film is strained by +0.2% and −1.0% in the plane and +0.5% along its normal", "values": {"electron_barrier_eV": 0.51, "hole_barrier_eV": 2.87, "work_of_separation_J_per_m2": 1.13, "shortest_distance_across_A": 1.71, "interface_dipole_eV": -0.18}, "standard_errors": {}, "definitions": {"electron_barrier_eV": "The substrate's conduction edge less the Fermi level.", "hole_barrier_eV": "The Fermi level less the substrate's valence edge.", "work_of_separation_J_per_m2": "The energy to part the interface into two relaxed slabs, with the film still strained.", "shortest_distance_across_A": "The shortest distance between an atom of the substrate and one of the film.", "interface_dipole_eV": "How far joining raises the film's levels against the substrate's, from where a common vacuum level puts them."}, "search": ["the learned potential PET-MAD, with D3's dispersion, relaxed 32 placings, and has a work of separation of 1.19 J/m² for this one", "BiVO₄ ends, before relaxing and in one cell of its face, in O₂, BiV at 1.0 Å, O₂ at 1.9 Å, O₂ at 2.7 Å", "CoSi₂ ends, before relaxing and in one cell of its face, in CoSi₂, CoSi₂ at 1.9 Å"], "other_endings": [], "bonding": "shortest distance across 1.71 Å (Si–O, the film's atom first); contacts within 1.17 times their covalent radii and 0.7 Å of both atoms' shortest: Si–O 5.1 per nm² at 1.71–1.73 Å, Co–O 2.5 per nm² at 2.01 Å, Co–Bi 2.5 per nm² at 2.62–2.64 Å", "structure": {"cell_A": [[0.0, 5.257, 0.0], [-15.041, 0.0, 0.0], [0.0, 0.0, 50.4]], "symbols": "O O Bi V O O O O V Bi O O O O Bi V O O O O V Bi O O O O Bi V O O O O V Bi O O O O Bi V O O O O V Bi O O O O Bi V O O O O V Bi O O O O Bi V O O O O V Bi O O O O Bi V O O O O V Bi O O O O Bi V O O O O V Bi O O O O Bi V O O O O V Bi O O O O Bi V O O O O V Bi O O O O Bi V O O O O V Bi O O O O Bi V O O O O V Bi O O Co Si Si Co Si Si Co Si Si Co Si Si Co Si Si Co Si Si Co Si Si Co Si Si Co Si Si Co Si Si Co Si Si Co Si Si Co Si Si Co Si Si Co Si Si Co Si Si Co Si Si Co Si Si Co Si Si Co Si Si Co Si Si Co Si Si Co Si Si Co Si Si Co Si Si Co Si Si Co Si Si Co Si Si", "substrate_atoms": 144, "positions_from_the_learned_potential_A": [[-6.76, 0.2, 7.43], [-8.29, 2.43, 7.43], [-10.03, 3.94, 8.4], [-7.52, 1.31, 8.38], [-6.24, 2.21, 9.29], [-8.8, 0.42, 9.3], [-8.83, 3.08, 10.14], [-6.21, 4.8, 10.14], [-7.52, 3.94, 10.98], [-10.03, 1.32, 11.09], [-8.24, 5.05, 12.02], [-6.81, 2.84, 12.02], [-9.29, 2.41, 13.37], [-5.75, 0.21, 13.37], [-7.52, 3.94, 14.27], [-10.03, 1.31, 14.42], [-8.75, 0.44, 15.27], [-6.29, 2.19, 15.27], [-6.29, 4.82, 16.08], [-8.75, 3.07, 16.08], [-10.03, 3.94, 16.94], [-7.52, 1.31, 17.09], [-5.75, 2.84, 17.99], [-9.29, 5.04, 17.99], [-6.78, 0.21, 19.33], [-8.26, 2.41, 19.33], [-10.03, 3.94, 20.23], [-7.52, 1.31, 20.38], [-6.24, 2.19, 21.24], [-8.8, 0.44, 21.24], [-8.8, 3.07, 22.05], [-6.24, 4.82, 22.05], [-7.52, 3.94, 22.9], [-10.03, 1.31, 23.05], [-8.26, 5.04, 23.95], [-6.78, 2.84, 23.95], [-9.32, 2.42, 25.26], [-5.93, 0.34, 25.4], [-7.59, 4.05, 26.13], [-10.02, 1.35, 26.33], [-8.75, 0.47, 27.16], [-6.05, 2.38, 27.4], [-6.47, 4.84, 28.11], [-8.79, 3.07, 27.93], [-10.01, 3.76, 28.93], [-7.43, 1.35, 29.03], [-5.57, 2.89, 30.01], [-9.1, 4.8, 30.06], [-1.75, 0.2, 7.43], [-3.27, 2.43, 7.43], [-5.01, 3.94, 8.4], [-2.51, 1.31, 8.38], [-1.23, 2.21, 9.29], [-3.78, 0.42, 9.3], [-3.81, 3.08, 10.14], [-1.2, 4.8, 10.14], [-2.51, 3.94, 10.98], [-5.01, 1.32, 11.09], [-3.22, 5.05, 12.02], [-1.79, 2.84, 12.02], [-4.28, 2.41, 13.37], [-0.74, 0.21, 13.37], [-2.51, 3.94, 14.27], [-5.01, 1.31, 14.42], [-3.74, 0.44, 15.27], [-1.28, 2.19, 15.27], [-1.28, 4.82, 16.08], [-3.74, 3.07, 16.08], [-5.01, 3.94, 16.94], [-2.51, 1.31, 17.09], [-0.74, 2.84, 17.99], [-4.28, 5.04, 17.99], [-1.77, 0.21, 19.33], [-3.24, 2.41, 19.33], [-5.01, 3.94, 20.23], [-2.51, 1.31, 20.38], [-1.23, 2.19, 21.24], [-3.79, 0.44, 21.24], [-3.79, 3.07, 22.05], [-1.23, 4.82, 22.05], [-2.51, 3.94, 22.9], [-5.01, 1.31, 23.05], [-3.24, 5.04, 23.95], [-1.77, 2.84, 23.95], [-4.12, 2.28, 25.42], [-0.71, 0.2, 25.26], [-2.43, 3.84, 26.15], [-5.02, 1.3, 26.44], [-3.98, 0.21, 27.36], [-1.26, 2.17, 27.14], [-1.2, 4.8, 27.9], [-3.56, 3.05, 28.16], [-5.01, 3.96, 28.64], [-2.62, 1.31, 29.16], [-0.88, 3.18, 30.08], [-4.44, 5.12, 29.96], [-11.78, 0.2, 7.43], [-13.3, 2.43, 7.43], [-15.04, 3.94, 8.4], [-12.54, 1.31, 8.38], [-11.25, 2.21, 9.29], [-13.81, 0.42, 9.3], [-13.84, 3.08, 10.14], [-11.23, 4.8, 10.14], [-12.54, 3.94, 10.98], [-0.0, 1.32, 11.09], [-13.25, 5.05, 12.02], [-11.82, 2.84, 12.02], [-14.3, 2.41, 13.37], [-10.76, 0.21, 13.37], [-12.53, 3.94, 14.27], [0.0, 1.31, 14.42], [-13.76, 0.44, 15.27], [-11.31, 2.19, 15.27], [-11.31, 4.82, 16.08], [-13.76, 3.07, 16.08], [0.0, 3.94, 16.94], [-12.53, 1.31, 17.09], [-10.76, 2.84, 17.99], [-14.3, 5.04, 17.99], [-11.8, 0.21, 19.33], [-13.27, 2.41, 19.33], [0.0, 3.94, 20.23], [-12.53, 1.31, 20.38], [-11.26, 2.19, 21.24], [-13.81, 0.44, 21.24], [-13.81, 3.07, 22.05], [-11.26, 4.82, 22.05], [-12.53, 3.94, 22.9], [0.0, 1.31, 23.05], [-13.27, 5.04, 23.95], [-11.8, 2.84, 23.95], [-14.25, 2.43, 25.36], [-10.8, 0.2, 25.37], [-12.55, 3.95, 26.1], [-0.0, 1.29, 26.33], [-13.75, 0.44, 27.22], [-11.31, 2.21, 27.2], [-11.27, 4.72, 28.22], [-13.77, 3.2, 28.24], [-15.02, 4.2, 28.93], [-12.54, 1.34, 28.95], [-10.51, 2.47, 29.94], [-14.56, 0.27, 29.92], [-3.12, 1.37, 42.97], [-5.0, 2.66, 42.91], [-5.0, 0.09, 42.91], [-5.0, 4.0, 41.07], [-3.12, 0.07, 41.12], [-3.12, 2.68, 41.12], [-3.12, 1.37, 39.24], [-5.0, 2.68, 39.2], [-5.0, 0.06, 39.2], [-5.0, 4.0, 37.35], [-3.12, 0.06, 37.35], [-3.12, 2.68, 37.35], [-3.14, 1.37, 35.47], [-5.0, 2.71, 35.44], [-4.99, 0.03, 35.44], [-5.0, 4.0, 33.39], [-3.15, 0.09, 33.6], [-3.11, 2.76, 33.68], [-3.06, 1.54, 31.85], [-5.09, 2.58, 31.61], [-4.89, 0.16, 31.59], [-6.88, 1.37, 42.97], [-8.76, 2.66, 42.91], [-8.76, 0.09, 42.91], [-8.76, 4.0, 41.07], [-6.88, 0.07, 41.12], [-6.88, 2.68, 41.12], [-6.88, 1.37, 39.24], [-8.76, 2.68, 39.2], [-8.76, 0.06, 39.2], [-8.76, 4.0, 37.35], [-6.88, 0.06, 37.35], [-6.88, 2.68, 37.35], [-6.86, 1.37, 35.47], [-8.75, 2.68, 35.48], [-8.75, 0.04, 35.47], [-8.79, 3.97, 33.54], [-6.89, 5.25, 33.67], [-6.84, 2.65, 33.59], [-6.93, 1.19, 31.84], [-8.71, 2.44, 31.99], [-8.82, 5.25, 31.68], [-10.64, 1.37, 42.97], [-12.52, 2.66, 42.91], [-12.52, 0.09, 42.91], [-12.52, 4.0, 41.07], [-10.64, 0.07, 41.12], [-10.64, 2.68, 41.12], [-10.64, 1.37, 39.24], [-12.52, 2.68, 39.2], [-12.52, 0.06, 39.2], [-12.52, 4.0, 37.35], [-10.64, 0.06, 37.35], [-10.64, 2.68, 37.35], [-10.62, 1.35, 35.46], [-12.51, 2.66, 35.53], [-12.52, 0.09, 35.53], [-12.52, 4.0, 33.72], [-10.65, 0.08, 33.57], [-10.69, 2.67, 33.62], [-10.71, 1.48, 31.68], [-12.61, 2.77, 31.83], [-12.43, 5.21, 31.82], [-14.4, 1.37, 42.97], [-1.24, 2.66, 42.91], [-1.24, 0.09, 42.91], [-1.24, 4.0, 41.07], [-14.4, 0.07, 41.12], [-14.4, 2.68, 41.12], [-14.4, 1.37, 39.24], [-1.24, 2.68, 39.2], [-1.24, 0.06, 39.2], [-1.24, 4.0, 37.35], [-14.4, 0.06, 37.35], [-14.4, 2.68, 37.35], [-14.42, 1.38, 35.46], [-1.25, 2.7, 35.48], [-1.25, 0.06, 35.48], [-1.2, 4.02, 33.55], [-14.34, 0.07, 33.62], [-14.39, 2.65, 33.57], [-14.33, 1.25, 31.68], [-1.19, 2.74, 31.7], [-1.28, 0.29, 32.0]], "relaxed_positions_A": [[-6.76, 0.2, 7.43], [-8.29, 2.43, 7.43], [-10.03, 3.94, 8.4], [-7.52, 1.31, 8.38], [-6.24, 2.21, 9.29], [-8.8, 0.42, 9.3], [-8.83, 3.08, 10.14], [-6.21, 4.8, 10.14], [-7.52, 3.94, 10.98], [-10.03, 1.32, 11.09], [-8.24, 5.05, 12.02], [-6.81, 2.84, 12.02], [-9.29, 2.41, 13.37], [-5.75, 0.21, 13.37], [-7.52, 3.94, 14.27], [-10.03, 1.31, 14.42], [-8.75, 0.44, 15.27], [-6.29, 2.19, 15.27], [-6.29, 4.82, 16.08], [-8.75, 3.07, 16.08], [-10.03, 3.94, 16.94], [-7.52, 1.31, 17.09], [-5.75, 2.84, 17.99], [-9.29, 5.04, 17.99], [-6.78, 0.21, 19.33], [-8.26, 2.41, 19.33], [-10.03, 3.94, 20.23], [-7.52, 1.31, 20.38], [-6.24, 2.19, 21.24], [-8.8, 0.44, 21.24], [-8.8, 3.07, 22.05], [-6.24, 4.82, 22.05], [-7.52, 3.94, 22.9], [-10.03, 1.31, 23.05], [-8.26, 5.04, 23.95], [-6.78, 2.84, 23.95], [-9.33, 2.43, 25.21], [-5.96, 0.4, 25.38], [-7.59, 4.09, 26.19], [-10.03, 1.36, 26.3], [-8.77, 0.49, 27.11], [-5.99, 2.47, 27.36], [-6.48, 4.87, 28.12], [-8.86, 3.12, 27.85], [-10.03, 3.74, 28.91], [-7.36, 1.34, 29.24], [-5.59, 2.88, 29.95], [-9.13, 4.76, 30.06], [-1.75, 0.2, 7.43], [-3.27, 2.43, 7.43], [-5.01, 3.94, 8.4], [-2.51, 1.31, 8.38], [-1.23, 2.21, 9.29], [-3.78, 0.42, 9.3], [-3.81, 3.08, 10.14], [-1.2, 4.8, 10.14], [-2.51, 3.94, 10.98], [-5.01, 1.32, 11.09], [-3.22, 5.05, 12.02], [-1.79, 2.84, 12.02], [-4.28, 2.41, 13.37], [-0.74, 0.21, 13.37], [-2.51, 3.94, 14.27], [-5.01, 1.31, 14.42], [-3.74, 0.44, 15.27], [-1.28, 2.19, 15.27], [-1.28, 4.82, 16.08], [-3.74, 3.07, 16.08], [-5.01, 3.94, 16.94], [-2.51, 1.31, 17.09], [-0.74, 2.84, 17.99], [-4.28, 5.04, 17.99], [-1.77, 0.21, 19.33], [-3.24, 2.41, 19.33], [-5.01, 3.94, 20.23], [-2.51, 1.31, 20.38], [-1.23, 2.19, 21.24], [-3.79, 0.44, 21.24], [-3.79, 3.07, 22.05], [-1.23, 4.82, 22.05], [-2.51, 3.94, 22.9], [-5.01, 1.31, 23.05], [-3.24, 5.04, 23.95], [-1.77, 2.84, 23.95], [-4.07, 2.25, 25.38], [-0.69, 0.2, 25.21], [-2.43, 3.82, 26.19], [-5.01, 1.32, 26.42], [-4.03, 0.18, 27.34], [-1.25, 2.16, 27.1], [-1.16, 4.79, 27.85], [-3.54, 3.05, 28.13], [-5.0, 3.96, 28.6], [-2.65, 1.33, 29.27], [-0.86, 3.21, 30.07], [-4.42, 5.08, 29.93], [-11.78, 0.2, 7.43], [-13.3, 2.43, 7.43], [-15.04, 3.94, 8.4], [-12.54, 1.31, 8.38], [-11.25, 2.21, 9.29], [-13.81, 0.42, 9.3], [-13.84, 3.08, 10.14], [-11.23, 4.8, 10.14], [-12.54, 3.94, 10.98], [-0.0, 1.32, 11.09], [-13.25, 5.05, 12.02], [-11.82, 2.84, 12.02], [-14.3, 2.41, 13.37], [-10.76, 0.21, 13.37], [-12.53, 3.94, 14.27], [0.0, 1.31, 14.42], [-13.76, 0.44, 15.27], [-11.31, 2.19, 15.27], [-11.31, 4.82, 16.08], [-13.76, 3.07, 16.08], [0.0, 3.94, 16.94], [-12.53, 1.31, 17.09], [-10.76, 2.84, 17.99], [-14.3, 5.04, 17.99], [-11.8, 0.21, 19.33], [-13.27, 2.41, 19.33], [0.0, 3.94, 20.23], [-12.53, 1.31, 20.38], [-11.26, 2.19, 21.24], [-13.81, 0.44, 21.24], [-13.81, 3.07, 22.05], [-11.26, 4.82, 22.05], [-12.53, 3.94, 22.9], [0.0, 1.31, 23.05], [-13.27, 5.04, 23.95], [-11.8, 2.84, 23.95], [-14.25, 2.41, 25.33], [-10.81, 0.22, 25.32], [-12.53, 3.95, 26.18], [0.0, 1.28, 26.31], [-13.74, 0.45, 27.23], [-11.34, 2.19, 27.2], [-11.3, 4.71, 28.2], [-13.75, 3.21, 28.21], [-15.01, 4.22, 28.91], [-12.53, 1.34, 28.96], [-10.48, 2.4, 29.9], [-14.58, 0.32, 29.89], [-3.12, 1.36, 43.03], [-5.0, 2.65, 42.97], [-5.0, 0.08, 42.97], [-5.0, 3.99, 41.13], [-3.12, 0.06, 41.18], [-3.12, 2.67, 41.18], [-3.12, 1.36, 39.3], [-5.0, 2.67, 39.26], [-5.0, 0.05, 39.26], [-5.0, 3.99, 37.4], [-3.12, 0.05, 37.4], [-3.12, 2.67, 37.4], [-3.14, 1.37, 35.53], [-5.01, 2.7, 35.48], [-4.99, 0.02, 35.48], [-5.0, 3.99, 33.38], [-3.17, 0.11, 33.63], [-3.11, 2.73, 33.72], [-3.05, 1.56, 31.84], [-5.09, 2.56, 31.57], [-4.9, 0.15, 31.56], [-6.88, 1.36, 43.03], [-8.76, 2.65, 42.97], [-8.76, 0.08, 42.97], [-8.76, 3.99, 41.13], [-6.88, 0.06, 41.18], [-6.88, 2.67, 41.18], [-6.88, 1.36, 39.3], [-8.76, 2.67, 39.26], [-8.76, 0.05, 39.26], [-8.76, 3.99, 37.4], [-6.88, 0.05, 37.4], [-6.88, 2.67, 37.4], [-6.86, 1.35, 35.53], [-8.74, 2.67, 35.52], [-8.76, 0.03, 35.51], [-8.78, 3.96, 33.57], [-6.89, 5.25, 33.73], [-6.83, 2.61, 33.62], [-6.94, 1.15, 31.84], [-8.7, 2.42, 32.05], [-8.85, 5.21, 31.69], [-10.64, 1.36, 43.03], [-12.52, 2.65, 42.97], [-12.52, 0.08, 42.97], [-12.52, 3.99, 41.13], [-10.64, 0.06, 41.18], [-10.64, 2.67, 41.18], [-10.64, 1.36, 39.3], [-12.52, 2.67, 39.26], [-12.52, 0.05, 39.26], [-12.52, 3.99, 37.4], [-10.64, 0.05, 37.4], [-10.64, 2.67, 37.4], [-10.62, 1.36, 35.51], [-12.52, 2.66, 35.56], [-12.51, 0.06, 35.56], [-12.52, 3.99, 33.73], [-10.64, 0.08, 33.61], [-10.69, 2.64, 33.65], [-10.7, 1.48, 31.67], [-12.63, 2.75, 31.86], [-12.41, 5.22, 31.86], [-14.4, 1.36, 43.03], [-1.24, 2.65, 42.97], [-1.24, 0.08, 42.97], [-1.24, 3.99, 41.13], [-14.4, 0.06, 41.18], [-14.4, 2.67, 41.18], [-14.4, 1.36, 39.3], [-1.24, 2.67, 39.26], [-1.24, 0.05, 39.26], [-1.24, 3.99, 37.4], [-14.4, 0.05, 37.4], [-14.4, 2.67, 37.4], [-14.41, 1.36, 35.51], [-1.24, 2.69, 35.51], [-1.26, 0.05, 35.52], [-1.21, 4.01, 33.58], [-14.35, 0.08, 33.65], [-14.4, 2.64, 33.61], [-14.34, 1.24, 31.66], [-1.16, 2.77, 31.69], [-1.3, 0.3, 32.05]], "largest_force_eV_per_A": 0.079}, "notes_on_the_results": {"warnings": ["The comparison with measurements had no search of the whole zone, and took every spin–orbit shift from r²SCAN, so it doesn't test how the edges of BiVO₄ are found here."]}, "run_times": ["structure search with the learned potential PET-MAD and D3 (228 atoms): 571 s on 16 vCPUs (AMD EPYC).", "r²SCAN+rVV10 potentials and edges of a bulk crystal in our DFT code (24 atoms): 9 s on 16 vCPUs (AMD EPYC).", "HSE06 band edges of a bulk crystal in our DFT code (24 atoms): 12 s on 60 vCPUs (AMD EPYC).", "r²SCAN+rVV10 relaxation of a slab in our DFT code, 3 runs (84 to 228 atoms): 129 to 1,106 s each on 16 vCPUs (AMD EPYC, Intel Xeon).", "r²SCAN+rVV10 single point of a slab in our DFT code, 3 runs (84 to 228 atoms): 62 to 805 s each on 16 vCPUs (AMD EPYC).", "HSE06 band edges of BiVO₄, at listed points and over the zone, in our DFT code (24 atoms): 27 s on 16 vCPUs (AMD EPYC).", "HSE06 band edges of BiVO₄ over the zone, without and with spin–orbit coupling, each started from r²SCAN, in our DFT code (24 atoms): 334 s on 16 vCPUs (Intel Xeon)."]}